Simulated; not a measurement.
{"material": "I4/mmm Na₂HgO₂(001) on Cmcm Ca₃VN₃(001)", "family": "junctions of semiconductors and insulators", "design": {"substrate": "Ca3VN3", "film": "Na2HgO2", "fit": 1}, "method": "One abrupt interface between two stoichiometric slabs in vacuum, at 0 K, with the film strained to the substrate. Indices are on the axes of each space group's standard setting. Each crystal was relaxed beforehand in r²SCAN+rVV10 in VASP. The learned potential PET-MAD ranked its faces and endings, and with D3 chose the arrangement, and but for magnetic metals and some other magnets set the film's thinning and inner displacements and each slab's far face, which DFT holds as they are. r²SCAN+rVV10 in our DFT code (PAW, 480 eV, dipole correction) relaxed up to 6 Å on each side of the interface, and the same atoms of each slab alone, for up to three pairs of endings. The values are those of the pair with the highest work of separation less the cost of its two cuts, which is the potential's less what the bare slabs gain in DFT. Band edges are those of the unstrained bulk crystals in HSE06, plus any spin–orbit shift from r²SCAN in VASP, lined up by the atoms' potentials in each slab's middle, and followed to the interface along any field there.", "check_against_measurements": {"summary": "The valence offsets were compared with published measurements on 103 pairs, whatever face was measured, and the conduction offsets on 40, many of them derived from measured gaps. They were 0.91 and 0.93 eV off (root mean square). Half of the valence offsets were within 0.38 eV, but 19 missed by over 1 eV, and the worst by 3.9 eV. Sorted afterwards, those with a face that is said to be made neutral by a partly filled plane, or with a warning of a field, did no better than predicting no change, and those with a gap of over 6 eV were about 1.2 eV off. The work and the dipole are unchecked. About a fifth of the library was added after this comparison: most of its magnets, ordered alloys and semimetals, every crystal of over 24 atoms, and those with Pr, Nd or a noble gas.", "properties": {"valence offset": {"bar": "missed, with a mean error in a change of 0.92 eV, against a bar of 0.35 and 1.76 for predicting no change", "least_change_taken_as_resolved": "0.95 eV"}, "conduction offset": {"bar": "missed, with a mean error in a change of 0.70 eV, against a bar of 0.35 and 1.42 for predicting no change", "least_change_taken_as_resolved": "0.95 eV"}}}, "known_limit": "Our DFT code often warns that a k-mesh, which is shifted off Γ, lacks the crystal's symmetry. For 107 bulk crystals with that warning, the HSE06 gaps were within 0.1 eV of VASP's. Its effect on the slabs is untested.", "warnings": ["Nothing tests how far the two crystals would react in time, or whether this interface could be grown. Other faces, endings or oxygen contents can give very different values."], "caution": "Some of these results are doubtful; see the notes after them.", "substrate": {"formula": "Ca3VN3", "space_group": "Cmcm", "lattice_lengths_A": [8.495, 10.317, 5.046], "face": "(001)", "cells_in_the_ending": 1, "outer_planes_before_relaxing": "Ca₃VN₃, Ca₃VN₃ at 2.5 Å", "on_the_relaxed_bare_face": "each element's outermost atom lies at a depth of 0.0 Å for V, 0.0 Å for Ca and 0.1 Å for N", "hse06_gap_eV": 1.91, "r2scan_rvv10_gap_without_spin_orbit_coupling_eV": 1.05, "spin_orbit_coupling_included": false, "bare_ionisation_energy_eV": 4.07, "bare_electron_affinity_eV": 2.16}, "film": {"formula": "Na2HgO2", "space_group": "I4/mmm", "lattice_lengths_A": [3.349, 3.349, 13.312], "face": "(001)", "cells_in_the_ending": 1, "outer_planes_before_relaxing": "Na, O at 0.4 Å, Hg at 2.4 Å", "on_the_relaxed_bare_face": "each element's outermost atom lies at a depth of 0.0 Å for Na, 0.3 Å for O and 2.3 Å for Hg", "note": "The lattice lengths are the unstrained crystal's, and the bare levels the strained film's.", "hse06_gap_eV": 2.79, "r2scan_rvv10_gap_without_spin_orbit_coupling_eV": 1.97, "spin_orbit_coupling_included": true, "bare_ionisation_energy_eV": 4.34, "bare_electron_affinity_eV": 1.55}, "fit": "8 cells of Na₂HgO₂(001) on 2 of Ca₃VN₃(001), with [100] along [1-10], in 87.7 Å² and 246 atoms; the film is strained by +1.9% and −4.2% in the plane and +0.6% along its normal", "values": {"valence_offset_eV": -1.02, "conduction_offset_eV": -0.14, "work_of_separation_J_per_m2": 1.72, "shortest_distance_across_A": 1.73, "interface_dipole_eV": -0.75, "alignment": "between types I and II, as the two conduction edges are nearly level"}, "standard_errors": {"valence_offset_eV": 0.06, "conduction_offset_eV": 0.06, "interface_dipole_eV": 0.06}, "definitions": {"valence_offset_eV": "The film's valence edge less the substrate's.", "conduction_offset_eV": "The film's conduction edge less the substrate's.", "work_of_separation_J_per_m2": "The energy to part the interface into two relaxed slabs, with the film still strained.", "shortest_distance_across_A": "The shortest distance between an atom of the substrate and one of the film.", "interface_dipole_eV": "How far joining raises the film's levels against the substrate's, from where a common vacuum level puts them.", "standard_errors": "Rough allowances for tied endings, a field in a slab, charge in r²SCAN's bands or a semimetal's gap on the k-mesh. They aren't statistical, and leave out the method's own error."}, "search": ["the learned potential PET-MAD, with D3's dispersion, relaxed 32 placings, and has a work of separation of 2.04 J/m² for this one", "Ca₃VN₃ ends, before relaxing and in one cell of its face, in Ca₃VN₃, Ca₃VN₃ at 2.5 Å", "Na₂HgO₂ ends, before relaxing and in one cell of its face, in Na, O at 0.4 Å, Hg at 2.4 Å"], "other_endings": [], "bonding": "shortest distance across 1.73 Å (O–V, the film's atom first); contacts within 1.17 times their covalent radii and 0.7 Å of both atoms' shortest: O–V 2.3 per nm² at 1.73–1.76 Å, O–Ca 9.1 per nm² at 2.17–2.52 Å, Na–N 4.6 per nm² at 2.51–2.64 Å", "structure": {"cell_A": [[6.682, 0.0, 0.0], [-2.565, 13.117, 0.0], [0.0, 0.0, 53.76]], "symbols": "Ca Ca Ca V N N N Ca Ca Ca V N N N Ca Ca Ca V N N N Ca Ca Ca V N N N Ca Ca Ca V N N N Ca Ca Ca V N N N Ca Ca Ca V N N N Ca Ca Ca V N N N Ca Ca Ca V N N N Ca Ca Ca V N N N Ca Ca Ca V N N N Ca Ca Ca V N N N Ca Ca Ca V N N N Ca Ca Ca V N N N Ca Ca Ca V N N N Ca Ca Ca V N N N Ca Ca Ca V N N N Ca Ca Ca V N N N Na O Hg O Na Na O Hg O Na Na O Hg O Na Na O Hg O Na Na O Hg O Na Na O Hg O Na Na O Hg O Na Na O Hg O Na Na O Hg O Na Na O Hg O Na Na O Hg O Na Na O Hg O Na Na O Hg O Na Na O Hg O Na Na O Hg O Na Na O Hg O Na Na O Hg O Na Na O Hg O Na Na O Hg O Na Na O Hg O Na Na O Hg O Na Na O Hg O Na Na O Hg O Na Na O Hg O Na", "substrate_atoms": 126, "positions_from_the_learned_potential_A": [[-0.47, 5.9, 6.61], [0.59, 2.57, 6.71], [2.99, 5.48, 6.71], [4.24, 2.01, 6.64], [5.64, 0.85, 6.75], [2.62, 1.21, 6.69], [4.72, 3.75, 6.7], [5.8, 0.73, 9.15], [4.77, 3.93, 9.12], [2.46, 1.13, 9.12], [1.12, 4.58, 9.09], [-0.28, 5.74, 9.09], [2.74, 5.37, 9.13], [0.66, 2.84, 9.13], [-0.42, 5.85, 11.61], [0.63, 2.64, 11.61], [2.93, 5.44, 11.61], [4.27, 1.99, 11.61], [5.67, 0.83, 11.61], [2.65, 1.19, 11.61], [4.74, 3.73, 11.61], [5.82, 0.71, 14.13], [4.77, 3.92, 14.13], [2.47, 1.12, 14.13], [1.13, 4.57, 14.13], [-0.27, 5.72, 14.13], [2.75, 5.36, 14.13], [0.66, 2.83, 14.13], [-0.42, 5.85, 16.66], [0.63, 2.64, 16.66], [2.93, 5.44, 16.66], [4.27, 1.99, 16.66], [5.67, 0.83, 16.66], [2.65, 1.19, 16.66], [4.74, 3.73, 16.66], [5.82, 0.71, 19.18], [4.77, 3.92, 19.18], [2.47, 1.12, 19.18], [1.13, 4.57, 19.18], [-0.27, 5.72, 19.18], [2.75, 5.36, 19.18], [0.66, 2.83, 19.18], [-0.42, 5.85, 21.7], [0.63, 2.64, 21.7], [2.93, 5.44, 21.7], [4.27, 1.99, 21.7], [5.67, 0.83, 21.7], [2.65, 1.19, 21.7], [4.74, 3.73, 21.7], [6.03, 0.82, 24.28], [4.6, 3.99, 24.14], [2.6, 1.04, 24.27], [1.05, 4.56, 24.08], [-0.39, 5.66, 24.13], [2.61, 5.45, 24.08], [0.83, 2.79, 24.19], [5.62, 5.36, 27.12], [1.24, 2.58, 26.96], [2.51, 5.7, 26.46], [4.46, 1.97, 27.02], [5.97, 0.94, 26.59], [3.02, 0.89, 26.7], [4.15, 3.6, 26.35], [-1.75, 12.45, 6.61], [-0.69, 9.13, 6.71], [1.7, 12.04, 6.71], [2.96, 8.56, 6.64], [4.36, 7.41, 6.75], [1.33, 7.77, 6.69], [3.43, 10.31, 6.7], [4.52, 7.29, 9.15], [3.49, 10.49, 9.12], [1.18, 7.68, 9.12], [-0.16, 11.14, 9.09], [-1.56, 12.29, 9.09], [1.45, 11.92, 9.13], [-0.62, 9.4, 9.13], [-1.7, 12.41, 11.61], [-0.66, 9.19, 11.61], [1.65, 12.0, 11.61], [2.99, 8.54, 11.61], [4.39, 7.39, 11.61], [1.36, 7.75, 11.61], [3.45, 10.29, 11.61], [4.54, 7.27, 14.13], [3.49, 10.48, 14.13], [1.18, 7.68, 14.13], [-0.15, 11.13, 14.13], [-1.55, 12.28, 14.13], [1.47, 11.92, 14.13], [-0.62, 9.38, 14.13], [-1.7, 12.41, 16.66], [-0.66, 9.19, 16.66], [1.65, 12.0, 16.66], [2.99, 8.54, 16.66], [4.39, 7.39, 16.66], [1.36, 7.75, 16.66], [3.45, 10.29, 16.66], [4.54, 7.27, 19.18], [3.49, 10.48, 19.18], [1.18, 7.68, 19.18], [-0.15, 11.13, 19.18], [-1.55, 12.28, 19.18], [1.47, 11.92, 19.18], [-0.62, 9.38, 19.18], [-1.7, 12.41, 21.7], [-0.66, 9.19, 21.7], [1.65, 12.0, 21.7], [2.99, 8.54, 21.7], [4.39, 7.39, 21.7], [1.36, 7.75, 21.7], [3.45, 10.29, 21.7], [4.5, 7.28, 24.27], [3.54, 10.52, 24.23], [1.05, 7.66, 24.1], [-0.13, 11.1, 24.26], [-1.47, 12.29, 24.16], [1.5, 11.86, 24.23], [-0.68, 9.38, 24.16], [-1.5, 12.41, 26.92], [-0.75, 8.98, 26.81], [1.99, 12.08, 26.83], [2.93, 8.67, 27.0], [4.22, 7.38, 26.67], [1.44, 8.05, 26.29], [3.68, 10.29, 26.59], [0.16, 3.81, 47.15], [1.93, 5.45, 46.82], [5.07, 2.17, 44.82], [5.07, 2.17, 42.84], [0.15, 3.81, 42.47], [5.07, 2.17, 40.54], [0.15, 3.81, 40.16], [0.15, 3.81, 38.16], [0.15, 3.81, 36.16], [5.07, 2.17, 35.78], [0.14, 3.82, 33.84], [1.9, 5.41, 33.56], [4.88, 2.13, 31.58], [4.66, 2.23, 28.71], [-0.18, 3.71, 29.42], [3.5, 3.81, 47.15], [5.27, 5.45, 46.82], [1.73, 2.17, 44.82], [1.72, 2.17, 42.84], [3.49, 3.81, 42.47], [1.73, 2.17, 40.54], [3.49, 3.81, 40.16], [3.49, 3.81, 38.16], [3.49, 3.81, 36.16], [1.73, 2.17, 35.78], [3.46, 3.81, 33.86], [5.24, 5.47, 33.34], [1.59, 2.21, 31.39], [1.43, 2.19, 29.35], [3.18, 3.87, 29.2], [0.35, 7.09, 47.15], [2.12, 8.73, 46.82], [5.27, 5.45, 44.82], [5.26, 5.44, 42.84], [0.35, 7.09, 42.47], [5.26, 5.45, 40.54], [0.35, 7.09, 40.16], [0.35, 7.09, 38.16], [0.35, 7.09, 36.16], [5.26, 5.45, 35.78], [0.37, 7.08, 33.87], [2.16, 8.77, 33.61], [5.13, 5.41, 31.38], [5.03, 5.37, 29.33], [0.85, 7.07, 29.03], [3.69, 7.09, 47.15], [-1.22, 8.73, 46.82], [1.92, 5.45, 44.82], [1.92, 5.44, 42.84], [3.69, 7.09, 42.47], [1.92, 5.45, 40.54], [3.69, 7.09, 40.16], [3.69, 7.09, 38.16], [3.69, 7.09, 36.16], [1.92, 5.45, 35.78], [3.65, 7.03, 33.88], [-1.16, 8.74, 33.26], [1.83, 5.58, 31.46], [0.96, 4.7, 27.61], [4.09, 7.31, 29.26], [0.55, 10.37, 47.15], [2.32, 12.01, 46.82], [-1.22, 8.73, 44.82], [-1.23, 8.72, 42.84], [0.54, 10.36, 42.47], [-1.23, 8.73, 40.54], [0.54, 10.36, 40.16], [0.54, 10.36, 38.16], [0.54, 10.36, 36.16], [-1.23, 8.73, 35.78], [0.57, 10.37, 33.78], [2.32, 12.02, 33.28], [-0.96, 8.73, 31.3], [-0.81, 8.76, 29.23], [0.87, 10.23, 29.35], [3.89, 10.37, 47.15], [-1.02, 12.01, 46.82], [2.12, 8.73, 44.82], [2.11, 8.72, 42.84], [3.88, 10.36, 42.47], [2.11, 8.73, 40.54], [3.88, 10.36, 40.16], [3.88, 10.36, 38.16], [3.88, 10.36, 36.16], [2.11, 8.73, 35.78], [3.88, 10.33, 33.76], [-1.03, 12.0, 33.19], [2.26, 8.45, 31.56], [2.52, 8.73, 28.69], [3.97, 10.4, 29.14], [3.31, 0.53, 47.15], [5.08, 2.17, 46.82], [-1.03, 12.01, 44.82], [-1.03, 12.0, 42.84], [3.3, 0.53, 42.47], [-1.03, 12.0, 40.54], [3.3, 0.53, 40.16], [3.3, 0.53, 38.16], [3.3, 0.53, 36.16], [-1.03, 12.0, 35.78], [3.32, 0.55, 33.83], [5.06, 2.18, 33.65], [-1.07, 12.02, 31.23], [-1.12, 12.05, 29.16], [3.08, 0.61, 29.2], [-0.03, 0.53, 47.15], [1.74, 2.17, 46.82], [2.31, 12.01, 44.82], [2.31, 12.0, 42.84], [-0.04, 0.53, 42.47], [2.31, 12.0, 40.54], [-0.04, 0.53, 40.16], [-0.04, 0.53, 38.16], [-0.04, 0.53, 36.16], [2.31, 12.0, 35.78], [-0.05, 0.54, 33.81], [1.7, 2.13, 33.35], [2.27, 12.04, 31.31], [2.22, 12.04, 29.25], [6.29, 0.7, 29.21]], "relaxed_positions_A": [[-0.47, 5.9, 6.61], [0.59, 2.57, 6.71], [2.99, 5.48, 6.71], [4.24, 2.01, 6.64], [5.64, 0.85, 6.75], [2.62, 1.21, 6.69], [4.72, 3.75, 6.7], [5.8, 0.73, 9.15], [4.77, 3.93, 9.12], [2.46, 1.13, 9.12], [1.12, 4.58, 9.09], [-0.28, 5.74, 9.09], [2.74, 5.37, 9.13], [0.66, 2.84, 9.13], [-0.42, 5.85, 11.61], [0.63, 2.64, 11.61], [2.93, 5.44, 11.61], [4.27, 1.99, 11.61], [5.67, 0.83, 11.61], [2.65, 1.19, 11.61], [4.74, 3.73, 11.61], [5.82, 0.71, 14.13], [4.77, 3.92, 14.13], [2.47, 1.12, 14.13], [1.13, 4.57, 14.13], [-0.27, 5.72, 14.13], [2.75, 5.36, 14.13], [0.66, 2.83, 14.13], [-0.42, 5.85, 16.66], [0.63, 2.64, 16.66], [2.93, 5.44, 16.66], [4.27, 1.99, 16.66], [5.67, 0.83, 16.66], [2.65, 1.19, 16.66], [4.74, 3.73, 16.66], [5.82, 0.71, 19.18], [4.77, 3.92, 19.18], [2.47, 1.12, 19.18], [1.13, 4.57, 19.18], [-0.27, 5.72, 19.18], [2.75, 5.36, 19.18], [0.66, 2.83, 19.18], [-0.42, 5.85, 21.7], [0.63, 2.64, 21.7], [2.93, 5.44, 21.7], [4.27, 1.99, 21.7], [5.67, 0.83, 21.7], [2.65, 1.19, 21.7], [4.74, 3.73, 21.7], [6.02, 0.79, 24.29], [4.61, 3.97, 24.16], [2.61, 1.02, 24.28], [1.05, 4.56, 24.14], [-0.39, 5.66, 24.15], [2.61, 5.44, 24.1], [0.83, 2.79, 24.21], [5.67, 5.38, 27.13], [1.2, 2.57, 26.94], [2.55, 5.67, 26.5], [4.46, 1.97, 27.05], [5.97, 0.93, 26.61], [3.01, 0.92, 26.72], [4.22, 3.61, 26.39], [-1.75, 12.45, 6.61], [-0.69, 9.13, 6.71], [1.7, 12.04, 6.71], [2.96, 8.56, 6.64], [4.36, 7.41, 6.75], [1.33, 7.77, 6.69], [3.43, 10.31, 6.7], [4.52, 7.29, 9.15], [3.49, 10.49, 9.12], [1.18, 7.68, 9.12], [-0.16, 11.14, 9.09], [-1.56, 12.29, 9.09], [1.45, 11.92, 9.13], [-0.62, 9.4, 9.13], [-1.7, 12.41, 11.61], [-0.66, 9.19, 11.61], [1.65, 12.0, 11.61], [2.99, 8.54, 11.61], [4.39, 7.39, 11.61], [1.36, 7.75, 11.61], [3.45, 10.29, 11.61], [4.54, 7.27, 14.13], [3.49, 10.48, 14.13], [1.18, 7.68, 14.13], [-0.15, 11.13, 14.13], [-1.55, 12.28, 14.13], [1.47, 11.92, 14.13], [-0.62, 9.38, 14.13], [-1.7, 12.41, 16.66], [-0.66, 9.19, 16.66], [1.65, 12.0, 16.66], [2.99, 8.54, 16.66], [4.39, 7.39, 16.66], [1.36, 7.75, 16.66], [3.45, 10.29, 16.66], [4.54, 7.27, 19.18], [3.49, 10.48, 19.18], [1.18, 7.68, 19.18], [-0.15, 11.13, 19.18], [-1.55, 12.28, 19.18], [1.47, 11.92, 19.18], [-0.62, 9.38, 19.18], [-1.7, 12.41, 21.7], [-0.66, 9.19, 21.7], [1.65, 12.0, 21.7], [2.99, 8.54, 21.7], [4.39, 7.39, 21.7], [1.36, 7.75, 21.7], [3.45, 10.29, 21.7], [4.51, 7.27, 24.28], [3.55, 10.51, 24.25], [1.07, 7.66, 24.13], [-0.12, 11.09, 24.31], [-1.47, 12.28, 24.18], [1.5, 11.88, 24.23], [-0.68, 9.37, 24.18], [-1.51, 12.41, 26.92], [-0.73, 9.0, 26.8], [1.94, 12.06, 26.82], [2.93, 8.65, 27.04], [4.24, 7.38, 26.71], [1.43, 8.02, 26.35], [3.62, 10.28, 26.62], [0.16, 3.82, 47.22], [1.93, 5.46, 46.89], [5.08, 2.18, 44.9], [5.07, 2.18, 42.91], [0.16, 3.82, 42.55], [5.07, 2.18, 40.61], [0.16, 3.82, 40.23], [0.16, 3.82, 38.23], [0.16, 3.82, 36.24], [5.07, 2.18, 35.85], [0.15, 3.83, 33.89], [1.92, 5.44, 33.62], [4.84, 2.03, 31.64], [4.65, 2.21, 28.75], [-0.22, 3.66, 29.42], [3.5, 3.82, 47.22], [5.28, 5.46, 46.89], [1.73, 2.18, 44.9], [1.73, 2.18, 42.91], [3.5, 3.82, 42.55], [1.73, 2.18, 40.61], [3.5, 3.82, 40.23], [3.5, 3.82, 38.23], [3.5, 3.82, 36.24], [1.73, 2.18, 35.85], [3.48, 3.82, 33.9], [5.27, 5.49, 33.39], [1.58, 2.19, 31.44], [1.41, 2.16, 29.41], [3.14, 3.86, 29.18], [0.36, 7.1, 47.22], [2.13, 8.74, 46.89], [5.27, 5.46, 44.9], [5.26, 5.46, 42.91], [0.35, 7.1, 42.55], [5.26, 5.46, 40.61], [0.35, 7.1, 40.23], [0.35, 7.1, 38.23], [0.35, 7.1, 36.24], [5.27, 5.46, 35.85], [0.37, 7.1, 33.9], [2.14, 8.79, 33.67], [5.14, 5.42, 31.42], [5.03, 5.35, 29.38], [0.89, 7.07, 29.03], [3.7, 7.1, 47.22], [-1.21, 8.74, 46.89], [1.93, 5.46, 44.9], [1.92, 5.46, 42.91], [3.69, 7.1, 42.55], [1.92, 5.46, 40.61], [3.69, 7.1, 40.23], [3.69, 7.1, 38.23], [3.69, 7.1, 36.24], [1.92, 5.46, 35.85], [3.66, 7.05, 33.94], [-1.19, 8.75, 33.31], [1.85, 5.53, 31.5], [1.0, 4.69, 27.66], [4.13, 7.31, 29.26], [0.55, 10.38, 47.22], [2.32, 12.02, 46.89], [-1.22, 8.74, 44.9], [-1.22, 8.74, 42.91], [0.54, 10.38, 42.55], [-1.22, 8.74, 40.61], [0.54, 10.38, 40.23], [0.54, 10.38, 38.23], [0.54, 10.38, 36.24], [-1.22, 8.74, 35.85], [0.56, 10.39, 33.82], [2.31, 12.04, 33.33], [-0.97, 8.74, 31.35], [-0.79, 8.74, 29.3], [0.87, 10.22, 29.35], [3.89, 10.38, 47.22], [-1.02, 12.02, 46.89], [2.12, 8.74, 44.9], [2.12, 8.74, 42.91], [3.89, 10.38, 42.55], [2.12, 8.74, 40.61], [3.89, 10.38, 40.23], [3.89, 10.38, 38.23], [3.89, 10.38, 36.24], [2.12, 8.74, 35.85], [3.87, 10.36, 33.81], [-1.03, 12.01, 33.22], [2.33, 8.4, 31.61], [2.54, 8.72, 28.76], [3.97, 10.4, 29.15], [3.31, 0.54, 47.22], [5.08, 2.18, 46.89], [-1.02, 12.02, 44.9], [-1.03, 12.02, 42.91], [3.3, 0.54, 42.55], [-1.03, 12.02, 40.61], [3.3, 0.54, 40.23], [3.3, 0.54, 38.23], [3.3, 0.54, 36.24], [-1.03, 12.02, 35.85], [3.33, 0.57, 33.88], [5.09, 2.22, 33.72], [-1.08, 12.03, 31.24], [-1.11, 12.03, 29.2], [3.08, 0.61, 29.21], [-0.03, 0.54, 47.22], [1.74, 2.18, 46.89], [2.32, 12.02, 44.9], [2.31, 12.02, 42.91], [-0.04, 0.54, 42.55], [2.31, 12.02, 40.61], [-0.04, 0.54, 40.23], [-0.04, 0.54, 38.23], [-0.04, 0.54, 36.24], [2.31, 12.02, 35.85], [-0.04, 0.56, 33.86], [1.73, 2.15, 33.42], [2.26, 12.04, 31.35], [2.22, 12.01, 29.3], [6.28, 0.68, 29.22]], "largest_force_eV_per_A": 0.058}, "notes_on_the_results": {"warnings": ["The slab of Ca₃VN₃ carries a field, by which its levels are put 0.38 eV higher at the interface than in its middle. The values are less sure for that.", "Alone, the slab of Ca₃VN₃ has states deep in its gap, as a face that isn't fully reconstructed does. Its bare levels, the dipole and the work may therefore be far from a real surface's, and so may the line-up where the crystals hardly bond.", "The joined cell has next to no gap in r²SCAN, so the offsets depend on how the states there are filled.", "The joined cell has rearranged, moving an atom of O in Na₂HgO₂ by 2.2 Å, and another search could end elsewhere.", "The crystals have begun to react or mix, and the values include that. These atoms have lost at least half of their shortest bonds to their own crystal, and are bonded to the other: 1 O of Na₂HgO₂ (from Hg to Ca) and 1 O of Na₂HgO₂ (from Hg to V)."]}, "run_times": ["structure search with the learned potential PET-MAD and D3 (246 atoms): 542 s on 16 vCPUs (AMD EPYC).", "r²SCAN+rVV10 potentials and edges of a bulk crystal in our DFT code, 2 runs (5 to 14 atoms): 4 to 5 s each on 16 vCPUs (AMD EPYC).", "HSE06 band edges of a bulk crystal in our DFT code, 2 runs (5 to 14 atoms): 7 to 10 s each on 16 vCPUs (AMD EPYC).", "r²SCAN+rVV10 relaxation of a slab in our DFT code, 2 runs (120 to 246 atoms): 103 to 1,851 s each on 16 vCPUs (AMD EPYC, Intel Xeon).", "r²SCAN+rVV10 single point of a slab in our DFT code, 2 runs (120 to 246 atoms): 35 to 639 s each on 16 vCPUs (AMD EPYC).", "r²SCAN+rVV10 relaxation of a slab in our DFT code (126 atoms): 990 s on 16 vCPUs (AMD EPYC).", "r²SCAN+rVV10 single point of a slab in our DFT code (126 atoms): 274 s on 16 vCPUs (AMD EPYC)."]}